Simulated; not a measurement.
{"formula": "AcHAt2", "space_group": "R3m", "property": "Bader charges", "method": {"name": "r²SCAN+rVV10, with Bader's analysis of the density", "program": "our DFT code", "known_error": "In our tests on over 100 crystals, our DFT code's and VASP's mean charges of an element differed by 0.01 e in the median, and by about 0.3 e at most, in perchlorates, where our DFT code's match a calculation with all the electrons."}, "notes": ["A Bader charge is not an oxidation state: in a salt it's usually smaller, and in an alloy it also counts how the atoms share the space.", "Our own script averages the atoms' charges, and gives any maximum of the density on a bond between two like atoms of a non-metal or metalloid to those atoms.", "The values leave out spin–orbit coupling.", "The remaining notes are on the crystal's structure and ground state.", "Nearly all the compounds of At from which the hull is built are copies of like elements' compounds, so a missing competing phase is likelier than usual.", "Spin–orbit coupling, left out unless a result names it, is strong in At. In our r²SCAN tests it raised four astatides' formation energies by 0.2 eV per At atom, lowered KAtF₄'s by as much, and narrowed the astatides' gaps by up to 0.9 eV.", "The gap in r²SCAN+rVV10 is typically 20 to 30% too narrow, by our tests.", "With spin–orbit coupling a gap in r²SCAN+rVV10 is usually too narrow, so it needn't be nearer the real one than the gap without."], "values": {"mean_charges_e": {"Ac": 1.93, "H": -0.68, "At": -0.63}, "mean_basin_volumes_Å3": {"Ac": 25.2, "H": 10.5, "At": 50.5}}, "structure": {"cell": {"a": 4.409, "c": 24.4}, "sites": [["Ac", "3a", 0, 0, 0], ["H", "3a", 0, 0, 0.3333], ["At", "3a", 0, 0, 0.5705], ["At", "3a", 0, 0, 0.7628]], "relaxed_in": "r²SCAN+rVV10", "starting_structure": "a guess, made by putting other elements into another crystal's structure, with its cell estimated from like compounds, by learned potentials and a fit to DFT's volumes"}, "ground_state": {"method": "r²SCAN+rVV10", "program": "our DFT code", "energy_above_hull_meV_per_atom": 0, "magnetic_order": "none"}, "run_times": {"this_property": ["Our DFT code, r²SCAN+rVV10 single point with Bader charges (4 atoms, 338 k-points): 32 s on 4 vCPUs (Intel Xeon)."]}}